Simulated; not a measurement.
{"title": "Ordered monolayers of R–NH₂ (R = 1H,1H,2H,2H-perfluorodecyl) on bare Ir(111)", "method": "Plane-wave PAW DFT in VASP 6.6.1, at 0 K with no vibrations. rev-vdW-DF2 relaxed the structures, and r²SCAN+rVV10, optB88-vdW and BEEF-vdW are single points on those. The three vdW-DFs use VASP's recommended PAW datasets at 500 eV, and r²SCAN+rVV10 harder ones at 600 eV. The single points have real-space projectors, a dipole correction and on a metal a finer mesh of k-points than the relaxations. Smearing is Gaussian, of 0.15 eV on a metal and otherwise 0.03, and energies are extrapolated to none. At each density, rigid molecules with extended chains were packed from random starts, the learned potential PET-MAD-S with D3 relaxed and varied the best of those, and DFT relaxed the lowest few. The free molecule is the lowest of up to four conformers, with its chain extended.", "known_errors": "This kind of calculation missed our marks against measured monolayers, each of which was compared at its measured density, or else at the one with the lowest energy per molecule. For 33 layers the change of work function was off by 0.5 to 0.6 eV (69 to 87%, by the functional), mostly too negative, which is about as poor as guessing one value. Only 8 of those were measured from a clean face, and there rev-vdW-DF2 was off by 0.4 eV (56%). The tilts of 22 were off by 23° (109%), mostly too large. The thicknesses of 13 were off by 18%, and the densities of 18 by 19%, both mostly too small. The energies are unchecked. A second, harder search of 55 random layers found a packing over 0.1 eV lower for 3 of them, by up to 0.3 eV (16%). It moved their changes of work function, which depend strongly on the packing, by about 0.14 eV (12%) on average, and by up to 1.6 eV. Finer k-points moved 16 layers' energies by at most 0.02 eV (0.3% on average). The layer is a perfect crystal with at most three molecules in its cell, on a flat face. So small a cell can space the heads unevenly, which overstates a layer's crowding. A real layer has disordered chains, domains and pinholes, and may rebuild the face, as thiolates do on Cu, Ag and Au by binding adatoms. The search started from the stated form of the head, with acidic protons free to move, so another form may be lower. No barrier to forming the layer, or to its falling apart, was calculated. The energies leave out the entropy that a gas loses on binding, and any solvent, so they don't by themselves say which density forms. ", "face": {"name": "bare Ir(111)", "made": "The slab was cut from the bulk crystal, with 4 atomic layers. The lowest 2 are held at the bulk's places. It keeps the lattice constants of r²SCAN+rVV10, and was relaxed again in each layer's own cell."}, "molecule": {"formula": "C₁₀H₆F₁₇N", "smiles": "NCCC(F)(F)C(F)(F)C(F)(F)C(F)(F)C(F)(F)C(F)(F)C(F)(F)C(F)(F)F", "R": "1H,1H,2H,2H-perfluorodecyl"}, "equation": "R–NH₂ → RNH₂*", "notation": "* marks what is on the face, and a negative energy is downhill from the clean face and the gas. A tilt is from the face's normal, and the thickness runs from the clean face's highest atom to each molecule's highest, both other than H, and is averaged over the cell's molecules. The change of work function is that of the vacuum level over the face, against that under the slab.", "layers": [{"molecules_per_nm²": 3.14, "area_per_molecule_Å²": 31.8, "molecules_in_the_cell": 2, "k_points": "4×8", "energy_of_the_equation_per_molecule_eV": {"rev-vdW-DF2": -1.91, "r²SCAN+rVV10": -2.22, "optB88-vdW": -2.33, "BEEF-vdW": -1.65}, "energy_per_area_in_rev-vdW-DF2_eV_per_nm²": -6.0, "change_of_work_function_eV": {"rev-vdW-DF2": -1.69, "r²SCAN+rVV10": -1.71, "optB88-vdW": -1.67, "BEEF-vdW": -1.6}, "work_function_of_the_clean_slab_eV": {"rev-vdW-DF2": 5.79, "r²SCAN+rVV10": 5.65, "optB88-vdW": 5.78, "BEEF-vdW": 5.72}, "tilt_of_each_tail_degrees": [36, 39], "thickness_Å": 13.3, "gauche_bonds_within_the_cell's_tails": 0, "each_molecule's_bonds_to_the_face_Å": ["N–Ir 2.18", "N–Ir 2.18"], "packings_relaxed_with_the_potential": 80, "DFT's_other_packings_above_it_eV_per_molecule": [0.05, 0.17]}, {"molecules_per_nm²": 2.62, "area_per_molecule_Å²": 38.2, "molecules_in_the_cell": 1, "k_points": "6×8", "energy_of_the_equation_per_molecule_eV": {"rev-vdW-DF2": -2.02, "r²SCAN+rVV10": -2.35, "optB88-vdW": -2.44, "BEEF-vdW": -1.68}, "energy_per_area_in_rev-vdW-DF2_eV_per_nm²": -5.3, "change_of_work_function_eV": {"rev-vdW-DF2": -1.33, "r²SCAN+rVV10": -1.33, "optB88-vdW": -1.3, "BEEF-vdW": -1.25}, "work_function_of_the_clean_slab_eV": {"rev-vdW-DF2": 5.79, "r²SCAN+rVV10": 5.65, "optB88-vdW": 5.78, "BEEF-vdW": 5.72}, "tilt_of_each_tail_degrees": [50], "thickness_Å": 11.1, "gauche_bonds_within_the_cell's_tails": 0, "each_molecule's_bonds_to_the_face_Å": ["N–Ir 2.18"], "packings_relaxed_with_the_potential": 69, "DFT's_other_packings_above_it_eV_per_molecule": [0.03, 0.05]}, {"molecules_per_nm²": 2.24, "area_per_molecule_Å²": 44.6, "molecules_in_the_cell": 1, "k_points": "7×7", "energy_of_the_equation_per_molecule_eV": {"rev-vdW-DF2": -2.02, "r²SCAN+rVV10": -2.35, "optB88-vdW": -2.43, "BEEF-vdW": -1.7}, "energy_per_area_in_rev-vdW-DF2_eV_per_nm²": -4.5, "change_of_work_function_eV": {"rev-vdW-DF2": -1.37, "r²SCAN+rVV10": -1.38, "optB88-vdW": -1.35, "BEEF-vdW": -1.29}, "work_function_of_the_clean_slab_eV": {"rev-vdW-DF2": 5.79, "r²SCAN+rVV10": 5.64, "optB88-vdW": 5.77, "BEEF-vdW": 5.72}, "tilt_of_each_tail_degrees": [57], "thickness_Å": 10.1, "gauche_bonds_within_the_cell's_tails": 0, "each_molecule's_bonds_to_the_face_Å": ["N–Ir 2.18"], "packings_relaxed_with_the_potential": 60, "DFT's_other_packings_above_it_eV_per_molecule": [0.02, 0.03]}], "between_the_densities": {"molecules_per_nm²_with_the_lowest_energy_per_molecule": {"rev-vdW-DF2": 2.62, "r²SCAN+rVV10": 2.24, "optB88-vdW": 2.62, "BEEF-vdW": 2.24}, "one_density_is_within_0.05_eV_of_the_lowest_in_every_method": true, "energy_of_each_added_molecule_eV": {"from 2.24 to 2.62 per nm²": {"rev-vdW-DF2": -2.0, "r²SCAN+rVV10": -2.3, "optB88-vdW": -2.5, "BEEF-vdW": -1.6}, "from 2.62 to 3.14 per nm²": {"rev-vdW-DF2": -1.4, "r²SCAN+rVV10": -1.6, "optB88-vdW": -1.8, "BEEF-vdW": -1.5}}, "note": "An added molecule's energy is a small difference between two layers, which magnifies their errors several times."}, "structure_of_one_layer": {"molecules_per_nm²": 3.14, "cell_Å": [[1.355, 11.739, 0.0], [-5.422, 0.0, 0.0], [0.0, 0.0, 42.0]], "atoms_Å": ["Ir -1.36 8.61 1.00 held", "Ir 0.00 7.83 3.21 held", "Ir -4.07 7.04 5.42", "Ir -2.72 6.25 7.62", "Ir -2.71 10.96 1.00 held", "Ir -1.36 10.17 3.21 held", "Ir -0.00 9.39 5.43", "Ir -4.07 8.60 7.61", "Ir -4.07 8.61 1.00 held", "Ir -2.71 7.83 3.21 held", "Ir -1.36 7.05 5.44", "Ir 0.01 6.25 7.63", "Ir 0.00 10.96 1.00 held", "Ir -4.07 10.17 3.21 held", "Ir -2.70 9.38 5.43", "Ir -1.36 8.60 7.69", "Ir -2.71 1.57 1.00 held", "Ir -1.36 0.78 3.21 held", "Ir 0.00 0.00 5.43", "Ir -2.70 10.96 7.62", "Ir -4.07 3.91 1.00 held", "Ir -2.71 3.13 3.21 held", "Ir -1.35 2.34 5.44", "Ir -0.01 1.57 7.70", "Ir 0.00 1.57 1.00 held", "Ir -4.07 0.78 3.21 held", "Ir -2.71 -0.00 5.42", "Ir -0.01 10.96 7.62", "Ir -1.36 3.91 1.00 held", "Ir 0.00 3.13 3.21 held", "Ir -4.07 2.34 5.44", "Ir -2.72 1.56 7.61", "Ir -2.71 6.26 1.00 held", "Ir -1.36 5.48 3.21 held", "Ir -0.00 4.69 5.42", "Ir -4.06 3.93 7.62", "Ir 0.00 6.26 1.00 held", "Ir -4.07 5.48 3.21 held", "Ir -2.71 4.69 5.42", "Ir -1.36 3.93 7.62", "N -1.22 8.63 9.87", "C -2.43 8.40 10.67", "C -2.26 8.64 12.17", "C -2.02 10.10 12.53", "F -2.91 10.92 11.86", "F -0.74 10.50 12.16", "C -2.18 10.36 14.06", "F -3.52 10.21 14.35", "F -1.48 9.39 14.71", "C -1.69 11.74 14.60", "F -0.33 11.71 14.68", "F -2.05 12.73 13.73", "C -2.30 12.07 16.02", "F -3.52 12.63 15.83", "F -2.44 10.91 16.71", "C -1.43 13.04 16.89", "F -1.00 14.07 16.09", "F -0.35 12.35 17.35", "C -2.21 13.65 18.11", "F -2.87 12.64 18.74", "F -3.12 14.54 17.63", "C -1.31 14.38 19.16", "F -0.44 13.49 19.73", "F -0.60 15.36 18.53", "C -2.10 15.04 20.34", "F -2.71 14.10 21.09", "F -1.22 15.72 21.12", "F -3.04 15.91 19.90", "H -0.49 7.93 10.07", "H -0.81 9.56 10.04", "H -2.75 7.35 10.50", "H -3.23 9.04 10.25", "H -3.17 8.31 12.69", "H -1.43 8.05 12.58", "N -5.36 1.44 9.88", "C -6.55 1.81 10.70", "C -6.50 3.26 11.20", "C -5.60 3.41 12.41", "F -4.27 3.18 12.06", "F -5.92 2.46 13.36", "C -5.67 4.80 13.12", "F -5.02 5.72 12.33", "F -6.98 5.18 13.20", "C -5.05 4.83 14.56", "F -5.86 4.10 15.38", "F -3.82 4.24 14.51", "C -4.92 6.26 15.19", "F -3.96 6.96 14.50", "F -6.12 6.89 15.04", "C -4.53 6.26 16.71", "F -3.45 5.45 16.88", "F -5.58 5.77 17.42", "C -4.16 7.69 17.27", "F -5.07 8.59 16.82", "F -2.93 8.02 16.80", "C -4.12 7.76 18.83", "F -5.38 7.56 19.32", "F -3.30 6.77 19.29", "C -3.61 9.12 19.43", "F -4.38 10.14 18.99", "F -3.71 9.05 20.77", "F -2.32 9.34 19.10", "H -5.14 0.45 10.01", "H -4.53 1.98 10.16", "H -6.64 1.12 11.55", "H -7.44 1.69 10.06", "H -6.16 3.94 10.39", "H -7.51 3.57 11.48"]}, "run_times": ["rev-vdW-DF2 relaxation of a molecule in VASP, with the learned potential PET-MAD-S choosing the steps, 2 runs (34 atoms): 573 to 950 s each on 32 vCPUs (AMD EPYC, Intel Xeon).", "single points of a molecule in VASP, in rev-vdW-DF2, optB88-vdW, BEEF-vdW (34 atoms): 1,063 s on 32 vCPUs (AMD EPYC).", "single points of a molecule in VASP, in r²SCAN+rVV10 (34 atoms): 461 s on 32 vCPUs (AMD EPYC).", "search over packings with the learned potential PET-MAD-S and D3 (108 atoms): 812 s on 32 vCPUs (AMD EPYC).", "rev-vdW-DF2 relaxation in VASP, with the learned potential PET-MAD-S choosing the steps, 9 runs (58 to 108 atoms): 1,184 to 7,116 s each on 32 vCPUs (AMD EPYC, Intel Xeon).", "rev-vdW-DF2 relaxation in VASP, with the learned potential PET-MAD-S choosing the steps, 7 runs (24 to 40 atoms): 735 to 2,072 s each on 16 vCPUs (AMD EPYC, Intel Xeon).", "single points in VASP, in rev-vdW-DF2, optB88-vdW, BEEF-vdW, 4 runs (58 to 108 atoms): 2,474 to 6,123 s each on 32 vCPUs (AMD EPYC, Intel Xeon).", "single points in VASP, in rev-vdW-DF2, optB88-vdW, BEEF-vdW, 4 runs (24 to 40 atoms): 2,709 to 4,055 s each on 16 vCPUs (AMD EPYC).", "single points in VASP, with no result as it ran out of memory: 4,084 s on 32 vCPUs (Intel Xeon).", "single points in VASP, in r²SCAN+rVV10 (108 atoms): 9,957 s on 60 vCPUs (Intel Xeon).", "single points in VASP, in rev-vdW-DF2, with spin, 3 runs (58 to 108 atoms): 563 to 2,430 s each on 32 vCPUs (AMD EPYC, Intel Xeon).", "single points in VASP, in r²SCAN+rVV10, 5 runs (24 to 62 atoms): 4,573 to 11,150 s each on 32 vCPUs (AMD EPYC, Intel Xeon).", "search over packings with the learned potential PET-MAD-S and D3, 2 runs (58 to 62 atoms): 281 to 439 s each on 16 vCPUs (AMD EPYC)."]}